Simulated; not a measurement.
{"formula": "Fr2KGdCl6", "space_group": "Fm-3m", "property": "effective masses", "method": {"name": "r²SCAN+rVV10 without spin–orbit coupling or phonons, as the bare bands' conductivity masses, averaged over each edge's carriers at 300 K", "program": "The DFT code and BoltzTraP2 26.3.1"}, "notes": ["The distance to the next band is the least at one k-point, among the states within 0.1 eV of the edge.", "A density-of-states mass is that of one band with both spins which would hold as many carriers.", "Spin–orbit coupling on its heavy atoms can change the masses markedly.", "Spin–orbit coupling splits a degenerate valence top, and in our tests on nine cubic crystals made the holes' density-of-states mass 1.8 times lighter.", "The moments are held in their order, which a real crystal may have lost at 300 K. Another order, even of nearly the same energy, can halve or double a heavy mass.", "Values are capped at 50 mₑ. A heavier mass is only rough, and the interpolation's noise can make it far too light.", "The remaining notes are on the crystal's structure and ground state.", "Nearly all the compounds of Fr from which the hull is built are copies of like elements' compounds, so a missing competing phase is likelier than usual.", "The gap of a halide in r²SCAN+rVV10 is typically 25 to 35% too narrow, by our tests.", "With spin–orbit coupling a gap in r²SCAN+rVV10 is usually too narrow, so it needn't be nearer the real one than the gap without.", "r²SCAN+rVV10 can choose the wrong magnetic order, or give one to a crystal that really has none."], "caution": "Some of these results are doubtful; see the notes after them.", "values": {"electron_mass_mₑ": "over 50", "electron_density_of_states_mass_mₑ": 24, "effective_density_of_conduction_states_at_300_K_per_cm3": 2.9e+21, "conduction_bottom_at": "Γ", "distance_to_the_next_conduction_band_of_its_spin_eV": 0.06, "distance_to_the_conduction_bottom_of_the_other_spin_eV": 0.97, "hole_mass_mₑ": 3.3, "hole_density_of_states_mass_mₑ": 11, "effective_density_of_valence_states_at_300_K_per_cm3": 9.3e+20, "valence_top_at": "Γ", "distance_to_the_next_valence_band_of_its_spin_eV": 0.0, "distance_to_the_valence_top_of_the_other_spin_eV": 0.0}, "structure": {"cell": {"a": 11.166}, "sites": [["Fr", "8c", 0.25, 0.25, 0.25], ["K", "4a", 0, 0, 0], ["Gd", "4b", 0.5, 0.5, 0.5], ["Cl", "24e", 0.2629, 0, 0]], "relaxed_in": "r²SCAN+rVV10", "starting_structure": "a guess, made by putting other elements into another crystal's structure, with its cell estimated from like compounds, by learned potentials and a fit to DFT's volumes"}, "ground_state": {"method": "r²SCAN+rVV10", "program": "dft", "energy_above_hull_meV_per_atom": 0, "magnetic_order": "ferromagnetic", "kind_of_order_is_decided_in_this_method": false}, "notes_on_the_results": {"notes": ["Electrons, whose edge lies at Γ: 2800 mₑ in all directions. Their density-of-states mass, that of one band with both spins which would hold as many carriers as all their valleys do, is 23.9 mₑ. At the edge's own wavevector, the next band of its spin lies 0.08 eV higher. Among the states within 0.1 eV of the edge, that vertical distance falls to about 0.06 eV. The other spin's edge lies about 0.97 eV higher.", "Three bands of one spin meet at the valence top, to within 5 meV.", "HSE06 puts the conduction bottom in the other spin, so the electrons' masses may differ from these.", "The conduction bottom is probably gadolinium's empty 4f level, as it chiefly was in 161 of the 162 similar crystals with such heavy electrons whose edges we analysed. The electrons' masses then depend strongly on where that level falls, and in one repeat a second code's was nearly three times as heavy.", "The remaining notes are on the crystal's structure and ground state.", "The magnetic order is undecided, since the lowest states are too close to rank with confidence. The spins lie 7.9 Å or more apart and hardly couple, so they would be paramagnetic at all but the lowest temperatures."], "on_the_method": {"known_error": "We have no test on magnets or on bands as narrow as its electrons' and holes', whose masses depend strongly on the functional, and whose real carriers often hop as small polarons."}}, "run_times": {"this_property": ["r²SCAN+rVV10 single point with band energies, 6 runs (10 atoms, 128 k-points, spin-polarised): from 21 s (bands at 12 k-points) to 67 s (bands at 320 k-points) on 16 vCPUs, summing to 3.7 min.", "BoltzTraP2, band interpolation and Boltzmann transport (10 atoms, 23 bands, 157 irreducible k-points): 17 s on 4 vCPUs (AMD EPYC).", "Together these used 60 vCPU-minutes."]}}